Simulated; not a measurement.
{"series": "Paramagnetic pairs with F on a site of O in bixbyite Y₂O₃, at the charge +1", "what_changes": "its partner (a small v is a vacancy)", "about": "These values are gathered from the members' own records, and the series may have further members that aren't given here. A pair of members is compared in the methods that have both. The methods disagree on it if two put it in opposite orders, each by more than any stated margin, and it's otherwise too close to tell if one is within that margin. Signs are counted likewise. A percentage is null where the mean size is within the margin. Agreement between methods doesn't show that they're right.", "quantities": [{"quantity": "the principal hyperfine coupling of ¹⁷O, for the shell and along the axis where it's largest in HSE06, in MHz", "methods_and_checks": ["These are calculated by DFT in VASP, in HSE06, a dielectric-dependent PBE0, r²SCAN and PBEsol, all at HSE06's static structure, with no spin–orbit coupling. Even in the hybrids, a small isotropic part can be off by tens of per cent or more for that reason, as each record's tests on radicals show. Each cell has one k-point. For the same spin density a coupling goes as 1/S. Against measured couplings, HSE06's median error in size was 7% for nuclei other than transition-metal guests' own, which passed our check, and 39% for those, which missed it: d³ and d⁵ ions were too small, and the d⁷ and d⁸ ions of Co, Ni and Cu too large."], "members": [{"member": "Ca_Y, S = 1/2", "note": "on site 1 of Y's 2 kinds (6 O at a mean 2.28 Å in the crystal)", "HSE06": -268.0, "DD-PBE0": -274.0, "r²SCAN": -259.0, "PBEsol": -153.0}, {"member": "F_O, S = 1/2", "note": "never the lowest charge", "HSE06": -21.6, "DD-PBE0": -22.1, "r²SCAN": -24.4, "PBEsol": -18.6}, {"member": "Ge_Y, S = 1/2", "note": "on site 2 of Y's 2 kinds (6 O at a mean 2.28 Å in the crystal); never the lowest charge", "HSE06": -109.0, "DD-PBE0": -110.0, "r²SCAN": -112.0, "PBEsol": -103.0}, {"member": "N_O, S = 1/2", "HSE06": -20.4, "DD-PBE0": -20.1, "r²SCAN": -25.3, "PBEsol": -24.9}, {"member": "Si_Y, S = 1/2", "note": "on site 2 of Y's 2 kinds (6 O at a mean 2.28 Å in the crystal); never the lowest charge", "HSE06": -34.2, "DD-PBE0": -34.8, "r²SCAN": -35.3, "PBEsol": -32.6}, {"member": "Zr_Y, S = 1/2", "note": "on site 2 of Y's 2 kinds (6 O at a mean 2.28 Å in the crystal); a small coupling of Zr is rough; the PAW file's error in its metal's a is large", "HSE06": -23.0, "DD-PBE0": -23.5, "r²SCAN": -27.6, "PBEsol": -20.9}], "agreement": {"margin": 1.0, "all methods": {"on_each_member's_sign": {"agree": 6, "disagree": 0}, "on_each_pair's_order": {"agree": 13, "disagree": 2}}, "DD-PBE0 against HSE06": {"on_each_member's_sign": {"agree": 6, "disagree": 0}, "on_each_pair's_order": {"agree": 15, "disagree": 0}, "mean_difference": -1.38, "mean_absolute_difference_as_percent_of_the_mean_size": 1.9, "mean_absolute_difference_in_changes_between_members_as_percent_of_their_mean_size": 2.2}, "r²SCAN against HSE06": {"on_each_member's_sign": {"agree": 6, "disagree": 0}, "on_each_pair's_order": {"agree": 14, "disagree": 0, "too_close_to_tell": 1}, "mean_difference": -1.23, "mean_absolute_difference_as_percent_of_the_mean_size": 5.3, "mean_absolute_difference_in_changes_between_members_as_percent_of_their_mean_size": 5.3}, "PBEsol against HSE06": {"on_each_member's_sign": {"agree": 6, "disagree": 0}, "on_each_pair's_order": {"agree": 13, "disagree": 2}, "mean_difference": 20.5, "mean_absolute_difference_as_percent_of_the_mean_size": 27.8, "mean_absolute_difference_in_changes_between_members_as_percent_of_their_mean_size": 40.5}}}, {"quantity": "the principal hyperfine coupling of ⁸⁹Y, for the shell and along the axis where it's largest in HSE06, in MHz", "methods_and_checks": ["These are calculated by DFT in VASP, in HSE06, a dielectric-dependent PBE0, r²SCAN and PBEsol, all at HSE06's static structure, with no spin–orbit coupling. Even in the hybrids, a small isotropic part can be off by tens of per cent or more for that reason, as each record's tests on radicals show. Each cell has one k-point. For the same spin density a coupling goes as 1/S. Against measured couplings, HSE06's median error in size was 7% for nuclei other than transition-metal guests' own, which passed our check, and 39% for those, which missed it: d³ and d⁵ ions were too small, and the d⁷ and d⁸ ions of Co, Ni and Cu too large."], "members": [{"member": "Ca_Y, S = 1/2", "note": "on site 1 of Y's 2 kinds (6 O at a mean 2.28 Å in the crystal)", "HSE06": 11.2, "DD-PBE0": 10.9, "r²SCAN": 10.1, "PBEsol": 7.57}, {"member": "F_O, S = 1/2", "note": "never the lowest charge", "HSE06": -52.2, "DD-PBE0": -52.8, "r²SCAN": -52.5, "PBEsol": -52.3}, {"member": "Ge_Y, S = 1/2", "note": "on site 2 of Y's 2 kinds (6 O at a mean 2.28 Å in the crystal); never the lowest charge", "HSE06": -8.35, "DD-PBE0": -8.31, "r²SCAN": -9.13, "PBEsol": -9.99}, {"member": "N_O, S = 1/2", "HSE06": -33.6, "DD-PBE0": -34.3, "r²SCAN": -33.7, "PBEsol": -23.6}, {"member": "Si_Y, S = 1/2", "note": "on site 2 of Y's 2 kinds (6 O at a mean 2.28 Å in the crystal); never the lowest charge", "HSE06": -104.0, "DD-PBE0": -105.0, "r²SCAN": -104.0, "PBEsol": -104.0}, {"member": "Zr_Y, S = 1/2", "note": "on site 2 of Y's 2 kinds (6 O at a mean 2.28 Å in the crystal); a small coupling of Zr is rough; the PAW file's error in its metal's a is large", "HSE06": -7.98, "DD-PBE0": -7.92, "r²SCAN": -8.55, "PBEsol": -10.8}], "agreement": {"margin": 1.0, "all methods": {"on_each_member's_sign": {"agree": 6, "disagree": 0}, "on_each_pair's_order": {"agree": 14, "disagree": 0, "too_close_to_tell": 1}}, "DD-PBE0 against HSE06": {"on_each_member's_sign": {"agree": 6, "disagree": 0}, "on_each_pair's_order": {"agree": 14, "disagree": 0, "too_close_to_tell": 1}, "mean_difference": -0.417, "mean_absolute_difference_as_percent_of_the_mean_size": 1.2, "mean_absolute_difference_in_changes_between_members_as_percent_of_their_mean_size": 1.1}, "r²SCAN against HSE06": {"on_each_member's_sign": {"agree": 6, "disagree": 0}, "on_each_pair's_order": {"agree": 14, "disagree": 0, "too_close_to_tell": 1}, "mean_difference": -0.475, "mean_absolute_difference_as_percent_of_the_mean_size": 1.3, "mean_absolute_difference_in_changes_between_members_as_percent_of_their_mean_size": 1.1}, "PBEsol against HSE06": {"on_each_member's_sign": {"agree": 6, "disagree": 0}, "on_each_pair's_order": {"agree": 14, "disagree": 0, "too_close_to_tell": 1}, "mean_difference": 0.302, "mean_absolute_difference_as_percent_of_the_mean_size": 8.4, "mean_absolute_difference_in_changes_between_members_as_percent_of_their_mean_size": 10.6}}}]}